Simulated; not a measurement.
{"material": "R-3m Bi₂GeTe₄(0001) on Fm-3m ZrO₂(111)", "family": "junctions of semiconductors and insulators", "design": {"substrate": "ZrO2 Fm-3m", "film": "Bi2GeTe4", "fit": 1}, "method": "One abrupt interface between two stoichiometric slabs in vacuum, at 0 K, with the film strained to the substrate. Indices are on the axes of each space group's standard setting. Each crystal was relaxed beforehand in r²SCAN+rVV10 in VASP. The learned potential PET-MAD ranked its faces and endings, and with D3 chose the arrangement, and but for magnetic metals and some other magnets set the film's thinning and inner displacements and each slab's far face, which DFT holds as they are. r²SCAN+rVV10 in our DFT code (PAW, 480 eV, dipole correction) relaxed up to 6 Å on each side of the interface, and the same atoms of each slab alone, for up to three pairs of endings. The values are those of the pair with the highest work of separation less the cost of its two cuts, which is the potential's less what the bare slabs gain in DFT. Band edges are those of the unstrained bulk crystals in HSE06, plus any spin–orbit shift, lined up by the atoms' potentials in each slab's middle, and followed to the interface along any field there. The spin–orbit shifts of Bi₂GeTe₄ are HSE06's own, on that build. They're how far the whole zone's edges move, against the mean potential, when the coupling is turned on. The spin–orbit shifts of ZrO₂ are from r²SCAN in VASP.", "check_against_measurements": {"summary": "The valence offsets were compared with published measurements on 103 pairs, whatever face was measured, and the conduction offsets on 40, many of them derived from measured gaps. They were 0.91 and 0.93 eV off (root mean square). Half of the valence offsets were within 0.38 eV, but 19 missed by over 1 eV, and the worst by 3.9 eV. Sorted afterwards, those with a face that is said to be made neutral by a partly filled plane, or with a warning of a field, did no better than predicting no change, and those with a gap of over 6 eV were about 1.2 eV off. The work and the dipole are unchecked. About a fifth of the library was added after this comparison: most of its magnets, ordered alloys and semimetals, every crystal of over 24 atoms, and those with Pr, Nd or a noble gas.", "properties": {"valence offset": {"bar": "missed, with a mean error in a change of 0.92 eV, against a bar of 0.35 and 1.76 for predicting no change", "least_change_taken_as_resolved": "0.95 eV"}, "conduction offset": {"bar": "missed, with a mean error in a change of 0.70 eV, against a bar of 0.35 and 1.42 for predicting no change", "least_change_taken_as_resolved": "0.95 eV"}}}, "known_limit": "Our DFT code often warns that a k-mesh, which is shifted off Γ, lacks the crystal's symmetry. For 107 bulk crystals with that warning, the HSE06 gaps were within 0.1 eV of VASP's. Its effect on the slabs is untested.", "warnings": ["Nothing tests how far the two crystals would react in time, or whether this interface could be grown. Other faces, endings or oxygen contents can give very different values."], "caution": "Some of these results are doubtful; see the notes after them.", "substrate": {"formula": "ZrO2", "space_group": "Fm-3m", "lattice_lengths_A": [5.081, 5.081, 5.081], "face": "(111)", "cells_in_the_ending": 1, "outer_planes_before_relaxing": "O, Zr at 0.7 Å, O at 1.5 Å, O at 2.9 Å", "on_the_relaxed_bare_face": "each element's outermost atom lies at a depth of 0.0 Å for O and 0.8 Å for Zr", "hse06_gap_eV": 5.0, "r2scan_rvv10_gap_without_spin_orbit_coupling_eV": 3.89, "spin_orbit_coupling_included": true, "bare_ionisation_energy_eV": 7.88, "bare_electron_affinity_eV": 2.88}, "film": {"formula": "Bi2GeTe4", "space_group": "R-3m", "lattice_lengths_A": [4.333, 4.333, 42.277], "face": "(0001)", "cells_in_the_ending": 1, "outer_planes_before_relaxing": "Te, Bi at 1.7 Å", "on_the_relaxed_bare_face": "each element's outermost atom lies at a depth of 0.0 Å for Te, 1.8 Å for Bi and 5.7 Å for Ge", "note": "The lattice lengths are the unstrained crystal's, and the bare levels the strained film's.", "hse06_gap_eV": 0.11, "r2scan_rvv10_gap_without_spin_orbit_coupling_eV": 0.88, "spin_orbit_coupling_included": true, "bare_ionisation_energy_eV": 4.94, "bare_electron_affinity_eV": 4.83}, "fit": "3 cells of Bi₂GeTe₄(0001) on 4 of ZrO₂(111), with [1-100] along [10-1], in 44.7 Å² and 126 atoms; the film is strained by −4.2% and −4.2% in the plane and +4.7% along its normal", "values": {"valence_offset_eV": 2.98, "conduction_offset_eV": -1.9, "work_of_separation_J_per_m2": 0.31, "shortest_distance_across_A": 3.25, "interface_dipole_eV": 0.04, "alignment": "straddling (type I), with the lower conduction edge in Bi₂GeTe₄ and the higher valence edge in Bi₂GeTe₄"}, "standard_errors": {}, "definitions": {"valence_offset_eV": "The film's valence edge less the substrate's.", "conduction_offset_eV": "The film's conduction edge less the substrate's.", "work_of_separation_J_per_m2": "The energy to part the interface into two relaxed slabs, with the film still strained.", "shortest_distance_across_A": "The shortest distance between an atom of the substrate and one of the film.", "interface_dipole_eV": "How far joining raises the film's levels against the substrate's, from where a common vacuum level puts them."}, "search": ["the learned potential PET-MAD, with D3's dispersion, relaxed 32 placings, and has a work of separation of 0.33 J/m² for this one", "ZrO₂ ends, before relaxing and in one cell of its face, in O, Zr at 0.7 Å, O at 1.5 Å, O at 2.9 Å", "Bi₂GeTe₄ ends, before relaxing and in one cell of its face, in Te, Bi at 1.7 Å"], "other_endings": [], "bonding": "shortest distance across 3.25 Å (Te–O, the film's atom first); contacts within 1.17 times their covalent radii and 0.7 Å of both atoms' shortest: none", "structure": {"cell_A": [[7.185, 0.0, 0.0], [-3.593, 6.223, 0.0], [0.0, 0.0, 61.44]], "symbols": "O Zr O O Zr O O Zr O O Zr O O Zr O O Zr O O Zr O O Zr O O Zr O O Zr O O Zr O O Zr O O Zr O O Zr O O Zr O O Zr O O Zr O O Zr O O Zr O O Zr O O Zr O O Zr O O Zr O O Zr O O Zr O O Zr O O Zr O O Zr O Te Bi Te Ge Te Bi Te Te Bi Te Ge Te Bi Te Te Bi Te Ge Te Bi Te Te Bi Te Ge Te Bi Te Te Bi Te Ge Te Bi Te Te Bi Te Ge Te Bi Te", "substrate_atoms": 84, "positions_from_the_learned_potential_A": [[0.0, 2.07, 6.57], [3.59, 6.21, 7.36], [1.8, 1.04, 8.1], [3.59, 6.22, 9.51], [1.79, 1.03, 10.25], [0.0, 2.07, 10.98], [1.8, 1.04, 12.45], [0.0, 2.07, 13.19], [-0.0, 0.0, 13.92], [0.0, 2.07, 15.39], [-0.0, 0.0, 16.12], [1.8, 1.04, 16.85], [-0.0, 0.0, 18.32], [1.8, 1.04, 19.05], [0.0, 2.07, 19.79], [1.75, 1.01, 21.29], [-0.02, 2.06, 21.97], [3.53, 6.2, 22.8], [0.07, 2.14, 24.1], [0.01, 0.02, 24.91], [1.72, 0.95, 25.74], [-1.79, 5.19, 6.57], [5.39, 3.1, 7.36], [0.0, 4.15, 8.1], [5.39, 3.11, 9.51], [-0.0, 4.15, 10.25], [-1.8, 5.18, 10.98], [-0.0, 4.15, 12.45], [-1.8, 5.19, 13.19], [5.39, 3.11, 13.92], [-1.8, 5.19, 15.39], [-1.8, 3.11, 16.12], [-0.0, 4.15, 16.85], [-1.8, 3.11, 18.32], [-0.0, 4.15, 19.05], [-1.8, 5.19, 19.79], [-0.03, 4.13, 21.3], [-1.82, 5.18, 21.96], [5.33, 3.06, 22.78], [-1.74, 5.2, 24.09], [-1.77, 3.11, 24.9], [-0.1, 4.13, 25.77], [3.6, 2.07, 6.57], [-0.0, 6.21, 7.36], [5.39, 1.04, 8.1], [0.0, 6.22, 9.51], [5.38, 1.03, 10.25], [3.59, 2.07, 10.98], [5.39, 1.04, 12.45], [3.59, 2.07, 13.19], [3.59, 0.0, 13.92], [3.59, 2.07, 15.39], [3.59, 0.0, 16.12], [5.39, 1.04, 16.85], [3.59, 0.0, 18.32], [5.39, 1.04, 19.05], [3.59, 2.07, 19.79], [5.42, 1.05, 21.24], [3.6, 2.07, 21.99], [3.63, 0.04, 22.7], [3.52, 2.03, 24.23], [-0.07, 6.19, 24.86], [5.49, 1.08, 25.65], [1.8, 5.19, 6.57], [1.79, 3.1, 7.36], [3.59, 4.15, 8.1], [1.8, 3.11, 9.51], [3.59, 4.15, 10.25], [1.8, 5.18, 10.98], [3.59, 4.15, 12.45], [1.8, 5.19, 13.19], [1.8, 3.11, 13.92], [1.8, 5.19, 15.39], [1.8, 3.11, 16.12], [3.59, 4.15, 16.85], [1.8, 3.11, 18.32], [3.59, 4.15, 19.05], [1.8, 5.19, 19.79], [3.62, 4.18, 21.24], [1.79, 5.19, 21.98], [1.87, 3.14, 22.7], [1.69, 5.14, 24.2], [1.8, 3.12, 24.84], [3.63, 4.19, 25.63], [2.03, 4.61, 54.87], [4.43, 0.47, 53.04], [3.23, 2.54, 50.86], [2.03, 4.61, 49.15], [4.42, 0.47, 47.44], [3.23, 2.54, 45.26], [2.03, 4.61, 43.42], [0.83, 2.54, 40.12], [3.23, 2.54, 38.29], [2.03, 4.61, 36.11], [4.42, 4.61, 34.4], [3.23, 2.55, 32.7], [2.03, 4.61, 30.5], [4.44, 4.63, 28.69], [2.03, 0.47, 54.87], [0.83, 2.54, 53.04], [-0.37, 4.62, 50.86], [2.03, 0.46, 49.15], [0.83, 2.54, 47.44], [-0.37, 4.62, 45.26], [2.03, 0.47, 43.42], [4.42, 4.61, 40.12], [-0.37, 4.61, 38.29], [2.03, 0.47, 36.11], [4.42, 0.46, 34.4], [-0.36, 4.61, 32.7], [2.03, 0.47, 30.5], [4.41, 0.47, 28.69], [5.62, 2.54, 54.87], [4.43, 4.62, 53.04], [6.82, 0.47, 50.86], [5.62, 2.54, 49.15], [4.42, 4.61, 47.44], [6.82, 0.47, 45.26], [5.62, 2.54, 43.42], [4.42, 0.46, 40.12], [6.82, 0.47, 38.29], [5.62, 2.54, 36.11], [0.83, 2.54, 34.4], [6.81, 0.47, 32.71], [5.63, 2.55, 30.51], [0.84, 2.54, 28.68]], "relaxed_positions_A": [[0.0, 2.07, 6.57], [3.59, 6.21, 7.36], [1.8, 1.04, 8.1], [3.59, 6.22, 9.51], [1.79, 1.03, 10.25], [0.0, 2.07, 10.98], [1.8, 1.04, 12.45], [0.0, 2.07, 13.19], [0.0, 0.0, 13.92], [0.0, 2.07, 15.39], [0.0, 0.0, 16.12], [1.8, 1.04, 16.85], [0.0, 0.0, 18.32], [1.8, 1.04, 19.05], [0.0, 2.07, 19.79], [1.76, 1.01, 21.29], [-0.01, 2.07, 21.99], [3.53, 6.2, 22.79], [0.08, 2.12, 24.11], [0.01, 0.02, 24.91], [1.73, 0.96, 25.72], [-1.79, 5.19, 6.57], [5.39, 3.1, 7.36], [0.0, 4.15, 8.1], [5.39, 3.11, 9.51], [-0.0, 4.15, 10.25], [-1.8, 5.18, 10.98], [0.0, 4.15, 12.45], [-1.8, 5.19, 13.19], [5.39, 3.11, 13.92], [-1.8, 5.19, 15.39], [-1.8, 3.11, 16.12], [0.0, 4.15, 16.85], [-1.8, 3.11, 18.32], [0.0, 4.15, 19.05], [-1.8, 5.19, 19.79], [-0.04, 4.13, 21.29], [-1.81, 5.18, 21.98], [5.34, 3.07, 22.78], [-1.75, 5.21, 24.09], [-1.77, 3.11, 24.91], [-0.1, 4.13, 25.73], [3.6, 2.07, 6.57], [-0.0, 6.21, 7.36], [5.39, 1.04, 8.1], [0.0, 6.22, 9.51], [5.38, 1.03, 10.25], [3.59, 2.07, 10.98], [5.39, 1.04, 12.45], [3.59, 2.07, 13.19], [3.59, 0.0, 13.92], [3.59, 2.07, 15.39], [3.59, 0.0, 16.12], [5.39, 1.04, 16.85], [3.59, 0.0, 18.32], [5.39, 1.04, 19.05], [3.59, 2.07, 19.79], [5.42, 1.05, 21.24], [3.6, 2.07, 22.01], [3.64, 0.03, 22.7], [3.51, 2.03, 24.2], [-0.05, 6.19, 24.87], [5.46, 1.08, 25.61], [1.8, 5.19, 6.57], [1.79, 3.1, 7.36], [3.59, 4.15, 8.1], [1.8, 3.11, 9.51], [3.59, 4.15, 10.25], [1.8, 5.18, 10.98], [3.59, 4.15, 12.45], [1.8, 5.19, 13.19], [1.8, 3.11, 13.92], [1.8, 5.19, 15.39], [1.8, 3.11, 16.12], [3.59, 4.15, 16.85], [1.8, 3.11, 18.32], [3.59, 4.15, 19.05], [1.8, 5.19, 19.79], [3.63, 4.17, 21.24], [1.8, 5.19, 22.01], [1.85, 3.14, 22.69], [1.71, 5.13, 24.2], [1.8, 3.11, 24.85], [3.63, 4.17, 25.61], [2.04, 4.63, 54.89], [4.43, 0.48, 53.06], [3.23, 2.55, 50.88], [2.03, 4.63, 49.17], [4.43, 0.48, 47.46], [3.23, 2.55, 45.28], [2.03, 4.63, 43.44], [0.84, 2.55, 40.14], [3.23, 2.55, 38.31], [2.03, 4.63, 36.13], [4.43, 4.63, 34.42], [3.24, 2.56, 32.71], [2.03, 4.62, 30.53], [4.44, 4.64, 28.73], [2.04, 0.48, 54.89], [0.84, 2.56, 53.06], [-0.36, 4.63, 50.88], [2.03, 0.48, 49.17], [0.84, 2.55, 47.46], [-0.36, 4.63, 45.28], [2.03, 0.48, 43.44], [4.43, 4.63, 40.14], [-0.36, 4.63, 38.31], [2.03, 0.48, 36.13], [4.43, 0.48, 34.42], [-0.36, 4.62, 32.71], [2.04, 0.48, 30.53], [4.41, 0.47, 28.7], [5.63, 2.55, 54.89], [4.43, 4.63, 53.06], [6.82, 0.48, 50.88], [5.62, 2.55, 49.17], [4.43, 4.63, 47.46], [6.82, 0.48, 45.28], [5.63, 2.55, 43.44], [4.43, 0.48, 40.14], [6.82, 0.48, 38.31], [5.63, 2.55, 36.13], [0.83, 2.55, 34.42], [6.82, 0.48, 32.72], [5.63, 2.56, 30.54], [0.85, 2.55, 28.7]], "largest_force_eV_per_A": 0.058}, "notes_on_the_results": {"warnings": ["Spin–orbit coupling may close or invert Bi₂GeTe₄'s gap, so its edges may be out by a few tenths of an eV.", "The comparison with measurements had no search of the whole zone, and took every spin–orbit shift from r²SCAN, so it doesn't test how the edges of Bi₂GeTe₄ are found here."]}, "run_times": ["structure search with the learned potential PET-MAD and D3 (126 atoms): 260 s on 16 vCPUs (Intel Xeon).", "r²SCAN+rVV10 potentials and edges of a bulk crystal in our DFT code, 2 runs (3 to 7 atoms): 3 to 7 s each on 16 vCPUs (AMD EPYC).", "HSE06 band edges of a bulk crystal in our DFT code, 2 runs (3 to 7 atoms): 7 to 14 s each on 16 vCPUs (AMD EPYC, Intel Xeon).", "r²SCAN+rVV10 relaxation of a slab in our DFT code, 3 runs (42 to 126 atoms): 95 to 1,820 s each on 16 vCPUs (Intel Xeon).", "r²SCAN+rVV10 single point of a slab in our DFT code, 3 runs (42 to 126 atoms): 49 to 305 s each on 16 vCPUs (Intel Xeon).", "HSE06 band edges of ZrO₂, at listed points and over the zone, in our DFT code (3 atoms): 10 s on 16 vCPUs (Intel Xeon).", "HSE06 band edges of Bi₂GeTe₄, at listed points and over the zone, in our DFT code (7 atoms): 21 s on 16 vCPUs (Intel Xeon).", "HSE06 band edges of Bi₂GeTe₄ over the zone, without and with spin–orbit coupling, each started from r²SCAN, in our DFT code (7 atoms): 93 s on 16 vCPUs (Intel Xeon)."]}